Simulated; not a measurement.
{"material": "Pnma Ca₂Sn(101) on I4₁/a CaWO₄(101)", "family": "junctions of semiconductors and insulators", "design": {"substrate": "CaWO4", "film": "Ca2Sn", "fit": 1}, "method": "One abrupt interface between two stoichiometric slabs in vacuum, at 0 K, with the film strained to the substrate. Indices are on the axes of each space group's standard setting. Each crystal was relaxed beforehand in r²SCAN+rVV10 in VASP. The learned potential PET-MAD ranked its faces and endings, and with D3 chose the arrangement, and but for magnetic metals and some other magnets set the film's thinning and inner displacements and each slab's far face, which DFT holds as they are. r²SCAN+rVV10 in our DFT code (PAW, 480 eV, dipole correction) relaxed up to 6 Å on each side of the interface, and the same atoms of each slab alone, for up to three pairs of endings. The values are those of the pair with the highest work of separation less the cost of its two cuts, which is the potential's less what the bare slabs gain in DFT. Band edges are those of the unstrained bulk crystals in HSE06, plus any spin–orbit shift from r²SCAN in VASP, lined up by the atoms' potentials in each slab's middle, and followed to the interface along any field there.", "check_against_measurements": {"summary": "The valence offsets were compared with published measurements on 103 pairs, whatever face was measured, and the conduction offsets on 40, many of them derived from measured gaps. They were 0.91 and 0.93 eV off (root mean square). Half of the valence offsets were within 0.38 eV, but 19 missed by over 1 eV, and the worst by 3.9 eV. Sorted afterwards, those with a face that is said to be made neutral by a partly filled plane, or with a warning of a field, did no better than predicting no change, and those with a gap of over 6 eV were about 1.2 eV off. The work and the dipole are unchecked. About a fifth of the library was added after this comparison: most of its magnets, ordered alloys and semimetals, every crystal of over 24 atoms, and those with Pr, Nd or a noble gas.", "properties": {"valence offset": {"bar": "missed, with a mean error in a change of 0.92 eV, against a bar of 0.35 and 1.76 for predicting no change", "least_change_taken_as_resolved": "0.95 eV"}, "conduction offset": {"bar": "missed, with a mean error in a change of 0.70 eV, against a bar of 0.35 and 1.42 for predicting no change", "least_change_taken_as_resolved": "0.95 eV"}}}, "known_limit": "Our DFT code often warns that a k-mesh, which is shifted off Γ, lacks the crystal's symmetry. For 107 bulk crystals with that warning, the HSE06 gaps were within 0.1 eV of VASP's. Its effect on the slabs is untested.", "warnings": ["Nothing tests how far the two crystals would react in time, or whether this interface could be grown. Other faces, endings or oxygen contents can give very different values."], "substrate": {"formula": "CaWO4", "space_group": "I4_1/a", "lattice_lengths_A": [5.222, 5.222, 11.258], "face": "(101)", "cells_in_the_ending": 1, "outer_planes_before_relaxing": "CaO, O at 0.5 Å, O at 0.8 Å, W at 1.2 Å", "on_the_relaxed_bare_face": "each element's outermost atom lies at a depth of 0.0 Å for O, 0.4 Å for Ca and 1.2 Å for W", "hse06_gap_eV": 5.58, "r2scan_rvv10_gap_without_spin_orbit_coupling_eV": 4.54, "spin_orbit_coupling_included": true, "bare_ionisation_energy_eV": 7.02, "bare_electron_affinity_eV": 1.44}, "film": {"formula": "Ca2Sn", "space_group": "Pnma", "lattice_lengths_A": [7.907, 5.04, 9.531], "face": "(101)", "cells_in_the_ending": 1, "outer_planes_before_relaxing": "CaSn, Ca at 0.4 Å, Ca at 0.8 Å, Sn at 1.3 Å", "on_the_relaxed_bare_face": "each element's outermost atom lies at a depth of 0.0 Å for Ca and 0.1 Å for Sn", "note": "The lattice lengths are the unstrained crystal's, and the bare levels the strained film's.", "hse06_gap_eV": 0.38, "r2scan_rvv10_gap_without_spin_orbit_coupling_eV": 0.31, "spin_orbit_coupling_included": true, "bare_ionisation_energy_eV": 3.34, "bare_electron_affinity_eV": 2.96}, "fit": "1 cell of Ca₂Sn(101) on 2 of CaWO₄(101), with [010] along [010], in 64.8 Å² and 144 atoms; the film is strained by +3.6% and +0.2% in the plane and −1.7% along its normal", "values": {"valence_offset_eV": 4.92, "conduction_offset_eV": -0.28, "work_of_separation_J_per_m2": 1.28, "shortest_distance_across_A": 2.25, "interface_dipole_eV": 1.24, "alignment": "straddling (type I), with the lower conduction edge in Ca₂Sn and the higher valence edge in Ca₂Sn"}, "standard_errors": {}, "definitions": {"valence_offset_eV": "The film's valence edge less the substrate's.", "conduction_offset_eV": "The film's conduction edge less the substrate's.", "work_of_separation_J_per_m2": "The energy to part the interface into two relaxed slabs, with the film still strained.", "shortest_distance_across_A": "The shortest distance between an atom of the substrate and one of the film.", "interface_dipole_eV": "How far joining raises the film's levels against the substrate's, from where a common vacuum level puts them."}, "search": ["the learned potential PET-MAD, with D3's dispersion, relaxed 32 placings, and has a work of separation of 1.43 J/m² for this one", "CaWO₄ ends, before relaxing and in one cell of its face, in CaO, O at 0.5 Å, O at 0.8 Å, W at 1.2 Å", "Ca₂Sn ends, before relaxing and in one cell of its face, in CaSn, Ca at 0.4 Å, Ca at 0.8 Å, Sn at 1.3 Å"], "other_endings": [], "bonding": "shortest distance across 2.25 Å (Ca–O, the film's atom first); contacts within 1.17 times their covalent radii and 0.7 Å of both atoms' shortest: Ca–O 10.8 per nm² at 2.25–2.62 Å, Sn–Ca 4.6 per nm² at 3.10–3.44 Å, Sn–W 1.5 per nm² at 3.23 Å, Ca–Ca 1.5 per nm² at 3.52 Å", "structure": {"cell_A": [[5.222, 0.0, 0.0], [0.0, 12.41, 0.0], [0.0, 0.0, 56.0]], "symbols": "Ca O O O W O O W O O O Ca Ca O O O W O O W O O O Ca Ca O O O W O O W O O O Ca Ca O O O W O O W O O O Ca Ca O O O W O O W O O O Ca Ca O O O W O O W O O O Ca Ca O O O W O O W O O O Ca Ca O O O W O O W O O O Ca Sn Ca Ca Ca Sn Ca Ca Sn Ca Ca Ca Sn Sn Ca Ca Ca Sn Ca Ca Sn Ca Ca Ca Sn Sn Ca Ca Ca Sn Ca Ca Sn Ca Ca Ca Sn Sn Ca Ca Ca Sn Ca Ca Sn Ca Ca Ca Sn", "substrate_atoms": 96, "positions_from_the_learned_potential_A": [[2.67, 1.13, 7.72], [1.53, 5.57, 7.3], [3.26, 3.33, 7.73], [0.74, 2.44, 8.22], [2.57, 4.77, 8.49], [3.96, 5.86, 8.83], [3.99, 0.96, 9.56], [0.02, 2.21, 9.82], [1.72, 4.37, 10.04], [4.38, 3.6, 10.54], [1.32, 1.64, 10.92], [5.22, 5.8, 10.99], [2.61, 3.28, 12.14], [3.97, 1.26, 12.22], [3.43, 5.5, 12.63], [0.82, 4.72, 12.99], [5.22, 0.71, 13.36], [1.26, 1.94, 13.69], [3.96, 3.13, 14.21], [5.22, 4.36, 14.54], [4.4, 0.36, 14.91], [4.4, 5.78, 15.27], [1.26, 3.82, 15.69], [2.61, 1.81, 15.72], [2.61, 5.46, 16.91], [3.96, 3.45, 16.94], [0.82, 1.49, 17.36], [3.43, 0.71, 17.72], [5.22, 2.91, 18.09], [1.26, 4.14, 18.42], [3.96, 5.33, 18.95], [2.61, 0.36, 19.28], [4.4, 2.55, 19.65], [1.79, 1.77, 20.01], [1.2, 6.01, 20.5], [2.61, 3.99, 20.39], [0.03, 1.45, 21.58], [3.88, 5.7, 21.83], [0.81, 3.71, 22.06], [3.43, 2.86, 22.4], [0.08, 5.15, 22.77], [3.93, 0.09, 23.17], [1.55, 1.13, 23.64], [2.83, 2.37, 24.0], [4.66, 4.81, 24.41], [1.99, 3.75, 24.76], [4.35, 2.09, 24.92], [0.11, 12.4, 25.04], [0.06, 7.34, 7.72], [4.14, 11.77, 7.3], [0.65, 9.53, 7.73], [3.35, 8.65, 8.22], [5.18, 10.97, 8.49], [1.35, 12.07, 8.83], [1.38, 7.16, 9.56], [2.63, 8.41, 9.82], [4.33, 10.58, 10.04], [1.77, 9.81, 10.54], [3.93, 7.84, 10.92], [2.61, 12.0, 10.99], [5.22, 9.49, 12.14], [1.36, 7.47, 12.22], [0.82, 11.71, 12.63], [3.43, 10.93, 12.99], [2.61, 6.92, 13.36], [3.87, 8.15, 13.69], [1.35, 9.34, 14.21], [2.61, 10.57, 14.54], [1.79, 6.56, 14.91], [1.79, 11.99, 15.27], [3.87, 10.03, 15.69], [5.22, 8.02, 15.72], [5.22, 11.67, 16.91], [1.35, 9.66, 16.94], [3.43, 7.7, 17.36], [0.82, 6.92, 17.72], [2.61, 9.11, 18.09], [3.87, 10.35, 18.42], [1.35, 11.54, 18.95], [5.22, 6.56, 19.28], [1.79, 8.76, 19.65], [4.4, 7.98, 20.01], [3.83, 12.22, 20.48], [5.21, 10.2, 20.39], [2.6, 7.7, 21.58], [1.29, 11.76, 21.69], [3.42, 9.91, 22.12], [0.77, 9.04, 22.56], [2.61, 11.33, 22.81], [1.31, 6.4, 23.16], [4.0, 7.65, 24.02], [0.12, 8.79, 24.19], [1.86, 10.77, 24.36], [4.55, 10.16, 25.05], [1.25, 8.12, 25.47], [2.7, 5.98, 24.94], [0.08, 4.35, 48.58], [2.69, 2.03, 48.7], [0.07, 7.48, 48.22], [2.69, 10.54, 48.19], [0.08, 12.15, 47.71], [2.69, 5.15, 47.2], [0.08, 2.48, 46.12], [2.69, 8.1, 46.02], [0.08, 9.89, 45.4], [2.69, 0.13, 45.02], [0.08, 6.01, 44.8], [2.69, 3.34, 44.53], [0.08, 11.82, 42.91], [2.7, 9.11, 42.79], [0.08, 2.7, 42.55], [2.69, 5.39, 42.2], [0.08, 7.14, 41.67], [2.69, 0.24, 41.32], [0.08, 9.96, 40.28], [2.69, 3.07, 39.94], [0.08, 4.82, 39.4], [2.69, 7.5, 39.05], [0.08, 1.1, 38.82], [2.69, 10.79, 38.69], [0.08, 6.76, 36.93], [2.7, 4.05, 36.81], [0.08, 10.05, 36.57], [2.69, 0.33, 36.22], [0.08, 2.08, 35.69], [2.69, 7.59, 35.34], [0.08, 4.9, 34.3], [2.69, 10.42, 33.96], [0.08, 12.17, 33.42], [2.69, 2.44, 33.07], [0.08, 8.45, 32.84], [2.69, 5.73, 32.71], [0.09, 1.92, 31.17], [2.65, 11.45, 30.77], [0.09, 5.12, 30.54], [2.73, 7.79, 30.26], [0.1, 9.48, 29.76], [2.7, 2.74, 29.44], [5.21, 0.03, 28.66], [2.89, 5.56, 28.04], [0.3, 7.26, 27.5], [2.68, 9.99, 26.49], [0.2, 3.47, 26.39], [2.55, 0.62, 27.18]], "relaxed_positions_A": [[2.67, 1.13, 7.72], [1.53, 5.57, 7.3], [3.26, 3.33, 7.73], [0.74, 2.44, 8.22], [2.57, 4.77, 8.49], [3.96, 5.86, 8.83], [3.99, 0.96, 9.56], [0.02, 2.21, 9.82], [1.72, 4.37, 10.04], [4.38, 3.6, 10.54], [1.32, 1.64, 10.92], [5.22, 5.8, 10.99], [2.61, 3.28, 12.14], [3.97, 1.26, 12.22], [3.43, 5.5, 12.63], [0.82, 4.72, 12.99], [5.22, 0.71, 13.36], [1.26, 1.94, 13.69], [3.96, 3.13, 14.21], [5.22, 4.36, 14.54], [4.4, 0.36, 14.91], [4.4, 5.78, 15.27], [1.26, 3.82, 15.69], [2.61, 1.81, 15.72], [2.61, 5.46, 16.91], [3.96, 3.45, 16.94], [0.82, 1.49, 17.36], [3.43, 0.71, 17.72], [5.22, 2.91, 18.09], [1.26, 4.14, 18.42], [3.96, 5.33, 18.95], [2.61, 0.36, 19.28], [4.4, 2.55, 19.65], [1.79, 1.77, 20.01], [1.22, 6.0, 20.47], [2.64, 3.96, 20.5], [0.06, 1.44, 21.67], [3.91, 5.69, 21.81], [0.8, 3.7, 22.05], [3.4, 2.72, 22.42], [0.09, 5.16, 22.78], [3.94, 0.09, 23.2], [1.58, 0.99, 23.53], [2.89, 2.23, 24.09], [4.73, 4.88, 24.44], [2.07, 3.68, 24.72], [4.55, 2.18, 24.8], [0.12, 12.43, 25.03], [0.06, 7.34, 7.72], [4.14, 11.77, 7.3], [0.65, 9.53, 7.73], [3.35, 8.65, 8.22], [5.18, 10.97, 8.49], [1.35, 12.07, 8.83], [1.38, 7.16, 9.56], [2.63, 8.41, 9.82], [4.33, 10.58, 10.04], [1.77, 9.81, 10.54], [3.93, 7.84, 10.92], [2.61, 12.0, 10.99], [5.22, 9.49, 12.14], [1.36, 7.47, 12.22], [0.82, 11.71, 12.63], [3.43, 10.93, 12.99], [2.61, 6.92, 13.36], [3.87, 8.15, 13.69], [1.35, 9.34, 14.21], [2.61, 10.57, 14.54], [1.79, 6.56, 14.91], [1.79, 11.99, 15.27], [3.87, 10.03, 15.69], [5.22, 8.02, 15.72], [5.22, 11.67, 16.91], [1.35, 9.66, 16.94], [3.43, 7.7, 17.36], [0.82, 6.92, 17.72], [2.61, 9.11, 18.09], [3.87, 10.35, 18.42], [1.35, 11.54, 18.95], [5.22, 6.56, 19.28], [1.79, 8.76, 19.65], [4.4, 7.98, 20.01], [3.86, 12.23, 20.44], [5.2, 10.21, 20.47], [2.63, 7.74, 21.64], [1.31, 11.76, 21.6], [3.41, 9.97, 22.15], [0.78, 9.04, 22.5], [2.55, 11.38, 22.84], [1.37, 6.38, 23.1], [3.98, 7.66, 23.92], [0.08, 8.84, 24.14], [1.76, 10.73, 24.34], [4.45, 10.17, 25.0], [1.18, 8.14, 25.41], [2.72, 5.97, 24.92], [0.11, 4.51, 48.55], [2.72, 2.19, 48.67], [0.1, 7.64, 48.2], [2.72, 10.71, 48.16], [0.11, 12.31, 47.68], [2.72, 5.31, 47.17], [0.11, 2.64, 46.09], [2.72, 8.26, 45.99], [0.11, 10.05, 45.37], [2.72, 0.29, 45.0], [0.12, 6.17, 44.78], [2.72, 3.51, 44.51], [0.11, 11.98, 42.89], [2.73, 9.28, 42.76], [0.11, 2.87, 42.52], [2.72, 5.55, 42.18], [0.11, 7.3, 41.64], [2.72, 0.4, 41.29], [0.11, 10.13, 40.25], [2.72, 3.23, 39.91], [0.11, 4.98, 39.37], [2.72, 7.66, 39.02], [0.11, 1.26, 38.79], [2.72, 10.95, 38.66], [0.11, 6.93, 36.9], [2.73, 4.22, 36.78], [0.11, 10.22, 36.54], [2.72, 0.49, 36.2], [0.11, 2.24, 35.66], [2.72, 7.75, 35.31], [0.11, 5.07, 34.27], [2.72, 10.58, 33.93], [0.11, 12.33, 33.39], [2.72, 2.6, 33.04], [0.11, 8.61, 32.81], [2.72, 5.89, 32.68], [0.12, 1.97, 31.05], [2.68, 11.54, 30.78], [0.11, 5.19, 30.56], [2.77, 7.89, 30.19], [0.15, 9.59, 29.64], [2.73, 2.8, 29.37], [5.24, 0.09, 28.55], [2.88, 5.59, 27.99], [0.3, 7.29, 27.46], [2.63, 10.04, 26.49], [0.29, 3.5, 26.35], [2.58, 0.78, 26.95]], "largest_force_eV_per_A": 0.037}, "run_times": ["structure search with the learned potential PET-MAD and D3 (144 atoms): 304 s on 16 vCPUs (AMD EPYC).", "r²SCAN+rVV10 potentials and edges of a bulk crystal in our DFT code, 2 runs (12 atoms): 7 to 8 s each on 16 vCPUs (AMD EPYC, Intel Xeon).", "HSE06 band edges of a bulk crystal in our DFT code, 2 runs (12 atoms): 13 to 14 s each on 16 vCPUs (AMD EPYC).", "r²SCAN+rVV10 relaxation of a slab in our DFT code, 3 runs (48 to 144 atoms): 63 to 443 s each on 16 vCPUs (AMD EPYC).", "r²SCAN+rVV10 single point of a slab in our DFT code, 3 runs (48 to 144 atoms): 32 to 349 s each on 16 vCPUs (Intel Xeon)."]}